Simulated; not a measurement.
{"material": "C2/m In₂Si₂O₇(010) on Fm-3m PbS(111)", "family": "junctions of semiconductors and insulators", "design": {"substrate": "PbS", "film": "In2Si2O7", "fit": 1}, "method": "One abrupt interface between two stoichiometric slabs in vacuum, at 0 K, with the film strained to the substrate. Indices are on the axes of each space group's standard setting. Each crystal was relaxed beforehand in r²SCAN+rVV10 in VASP. The learned potential PET-MAD ranked its faces and endings, and with D3 chose the arrangement, and but for magnetic metals and some other magnets set the film's thinning and inner displacements and each slab's far face, which DFT holds as they are. r²SCAN+rVV10 in our DFT code (PAW, 480 eV, dipole correction) relaxed up to 6 Å on each side of the interface, and the same atoms of each slab alone, for up to three pairs of endings. The values are those of the pair with the highest work of separation less the cost of its two cuts, which is the potential's less what the bare slabs gain in DFT. Band edges are those of the unstrained bulk crystals in HSE06, plus any spin–orbit shift, lined up by the atoms' potentials in each slab's middle, and followed to the interface along any field there. The spin–orbit shifts of PbS are HSE06's own, on that build. They're how far the whole zone's edges move, against the mean potential, when the coupling is turned on. The spin–orbit shifts of In₂Si₂O₇ are from r²SCAN in VASP.", "check_against_measurements": {"summary": "The valence offsets were compared with published measurements on 103 pairs, whatever face was measured, and the conduction offsets on 40, many of them derived from measured gaps. They were 0.91 and 0.93 eV off (root mean square). Half of the valence offsets were within 0.38 eV, but 19 missed by over 1 eV, and the worst by 3.9 eV. Sorted afterwards, those with a face that is said to be made neutral by a partly filled plane, or with a warning of a field, did no better than predicting no change, and those with a gap of over 6 eV were about 1.2 eV off. The work and the dipole are unchecked. About a fifth of the library was added after this comparison: most of its magnets, ordered alloys and semimetals, every crystal of over 24 atoms, and those with Pr, Nd or a noble gas.", "properties": {"valence offset": {"bar": "missed, with a mean error in a change of 0.92 eV, against a bar of 0.35 and 1.76 for predicting no change", "least_change_taken_as_resolved": "0.95 eV"}, "conduction offset": {"bar": "missed, with a mean error in a change of 0.70 eV, against a bar of 0.35 and 1.42 for predicting no change", "least_change_taken_as_resolved": "0.95 eV"}}}, "known_limit": "Our DFT code often warns that a k-mesh, which is shifted off Γ, lacks the crystal's symmetry. For 107 bulk crystals with that warning, the HSE06 gaps were within 0.1 eV of VASP's. Its effect on the slabs is untested.", "warnings": ["Nothing tests how far the two crystals would react in time, or whether this interface could be grown. Other faces, endings or oxygen contents can give very different values."], "caution": "Some of these results are doubtful; see the notes after them.", "substrate": {"formula": "PbS", "space_group": "Fm-3m", "lattice_lengths_A": [5.944, 5.944, 5.944], "face": "(111)", "cells_in_the_ending": 2, "outer_planes_before_relaxing": "Pb, S₂ at 1.7 Å", "on_the_relaxed_bare_face": "each element's outermost atom lies at a depth of 0.0 Å for Pb and 1.3 Å for S", "hse06_gap_eV": 0.3, "r2scan_rvv10_gap_without_spin_orbit_coupling_eV": 0.59, "spin_orbit_coupling_included": true, "bare_ionisation_energy_eV": 4.0, "bare_electron_affinity_eV": 3.7}, "film": {"formula": "In2Si2O7", "space_group": "C2/m", "lattice_lengths_A": [6.643, 8.621, 4.704], "face": "(010)", "cells_in_the_ending": 1, "outer_planes_before_relaxing": "In, O₂ at 0.3 Å, Si₂O₃ at 1.7 Å", "on_the_relaxed_bare_face": "each element's outermost atom lies at a depth of 0.0 Å for O, 0.1 Å for In and 1.4 Å for Si", "note": "The lattice lengths are the unstrained crystal's, and the bare levels the strained film's.", "hse06_gap_eV": 4.74, "r2scan_rvv10_gap_without_spin_orbit_coupling_eV": 3.6, "spin_orbit_coupling_included": true, "bare_ionisation_energy_eV": 7.89, "bare_electron_affinity_eV": 3.15}, "fit": "3 cells of In₂Si₂O₇(010) on 6 of PbS(111), with [101] along [1-21], in 91.8 Å² and 249 atoms; the film is strained by +4.0% and −3.5% in the plane and −0.6% along its normal", "values": {"valence_offset_eV": -3.22, "conduction_offset_eV": 1.21, "work_of_separation_J_per_m2": 1.09, "shortest_distance_across_A": 2.31, "interface_dipole_eV": 0.66, "alignment": "straddling (type I), with the lower conduction edge in PbS and the higher valence edge in PbS"}, "standard_errors": {}, "definitions": {"valence_offset_eV": "The film's valence edge less the substrate's.", "conduction_offset_eV": "The film's conduction edge less the substrate's.", "work_of_separation_J_per_m2": "The energy to part the interface into two relaxed slabs, with the film still strained.", "shortest_distance_across_A": "The shortest distance between an atom of the substrate and one of the film.", "interface_dipole_eV": "How far joining raises the film's levels against the substrate's, from where a common vacuum level puts them."}, "search": ["the learned potential PET-MAD, with D3's dispersion, relaxed 32 placings, and has a work of separation of 1.07 J/m² for this one", "PbS(111) is made neutral by a partly filled outer plane, and ends, before relaxing and in 2 cells of its face, in Pb, S₂ at 1.7 Å", "In₂Si₂O₇ ends, before relaxing and in one cell of its face, in In, O₂ at 0.3 Å, Si₂O₃ at 1.7 Å"], "other_endings": [], "bonding": "shortest distance across 2.31 Å (O–Pb, the film's atom first); contacts within 1.17 times their covalent radii and 0.7 Å of both atoms' shortest: O–Pb 3.3 per nm² at 2.31–2.45 Å, In–S 3.3 per nm² at 2.43–2.51 Å", "structure": {"cell_A": [[0.0, 7.28, 0.0], [-12.61, 0.0, 0.0], [0.0, 0.0, 60.48]], "symbols": "Pb S S Pb Pb S S Pb Pb S S Pb Pb S S Pb Pb S S Pb Pb S S Pb Pb S S Pb Pb S S Pb Pb S S Pb Pb S S Pb Pb S S Pb Pb S S Pb Pb S S Pb Pb S S Pb Pb S S Pb Pb S S Pb Pb S S Pb Pb S S Pb Pb S S Pb Pb S S Pb Pb S S Pb In O O Si Si O O O O O In In O O Si Si O O O O O In In O O Si Si O O O O O In In O O Si Si O O O O O In In O O Si Si O O O O O In In O O Si Si O O O O O In In O O Si Si O O O O O In In O O Si Si O O O O O In In O O Si Si O O O O O In In O O Si Si O O O O O In In O O Si Si O O O O O In In O O Si Si O O O O O In In O O Si Si O O O O O In In O O Si Si O O O O O In In O O Si Si O O O O O In", "substrate_atoms": 84, "positions_from_the_learned_potential_A": [[-6.3, 6.24, 7.77], [-8.41, 5.03, 9.08], [-6.31, 1.09, 9.29], [-8.41, 0.05, 10.92], [-6.3, 3.64, 10.93], [-6.31, 5.99, 12.69], [-8.41, 2.51, 12.59], [-6.3, 1.21, 14.37], [-8.41, 4.85, 14.37], [-8.41, 0.0, 16.09], [-6.3, 3.64, 16.09], [-8.41, 2.43, 17.81], [-6.3, 6.07, 17.81], [-6.3, 1.21, 19.52], [-8.41, 4.85, 19.52], [-6.3, 3.64, 21.24], [-8.41, 0.0, 21.24], [-8.41, 2.43, 22.95], [-6.3, 6.07, 22.95], [-8.41, 4.85, 24.67], [-6.3, 1.21, 24.67], [-6.29, 3.66, 26.46], [-8.49, 7.23, 26.29], [-6.32, 6.18, 28.03], [-8.45, 2.62, 28.62], [-8.24, 5.12, 29.66], [-6.41, 1.36, 30.07], [-5.8, 4.36, 31.38], [-2.1, 6.24, 7.77], [-4.2, 5.03, 9.08], [-2.11, 1.09, 9.29], [-4.21, 0.05, 10.92], [-2.1, 3.64, 10.93], [-2.1, 5.99, 12.69], [-4.2, 2.51, 12.59], [-2.1, 1.21, 14.37], [-4.2, 4.85, 14.37], [-4.2, 0.0, 16.09], [-2.1, 3.64, 16.09], [-4.2, 2.43, 17.81], [-2.1, 6.07, 17.81], [-2.1, 1.21, 19.52], [-4.2, 4.85, 19.52], [-2.1, 3.64, 21.24], [-4.2, 0.0, 21.24], [-4.2, 2.43, 22.95], [-2.1, 6.07, 22.95], [-4.2, 4.85, 24.67], [-2.1, 1.21, 24.67], [-2.11, 3.61, 26.44], [-4.18, 0.01, 26.17], [-1.97, 6.1, 28.13], [-4.27, 2.43, 28.03], [-4.14, 4.84, 29.41], [-2.31, 0.78, 30.3], [-2.19, 3.28, 31.29], [-10.5, 6.24, 7.77], [-12.61, 5.03, 9.08], [-10.51, 1.09, 9.29], [-0.0, 0.05, 10.92], [-10.5, 3.64, 10.93], [-10.51, 5.99, 12.69], [-12.61, 2.51, 12.59], [-10.51, 1.21, 14.37], [-12.61, 4.85, 14.37], [0.0, 0.0, 16.09], [-10.51, 3.64, 16.09], [0.0, 2.43, 17.81], [-10.51, 6.07, 17.81], [-10.51, 1.21, 19.52], [-12.61, 4.85, 19.52], [-10.51, 3.64, 21.24], [0.0, 0.0, 21.24], [0.0, 2.43, 22.95], [-10.51, 6.07, 22.95], [0.0, 4.85, 24.67], [-10.51, 1.21, 24.67], [-10.59, 3.73, 26.56], [-12.54, 7.24, 26.24], [-10.5, 6.05, 27.97], [-12.52, 2.54, 28.33], [-0.16, 4.8, 29.78], [-10.56, 2.07, 30.46], [-10.07, 6.77, 31.54], [-6.58, 1.52, 52.59], [-8.54, 1.05, 52.71], [-8.83, 4.41, 52.71], [-7.92, 4.3, 51.35], [-9.44, 1.16, 51.35], [-10.79, 0.3, 51.61], [-7.28, 2.82, 51.08], [-10.09, 2.65, 51.08], [-8.74, 4.78, 50.0], [-8.63, 0.69, 49.99], [-6.58, 1.52, 49.52], [-0.28, 1.52, 48.61], [-6.5, 3.2, 48.27], [-10.87, 2.26, 48.27], [-10.01, 1.84, 46.94], [-7.35, 3.62, 46.94], [-8.68, 2.73, 46.94], [-9.43, 0.31, 46.94], [-7.94, 5.15, 46.94], [-10.85, 2.26, 45.59], [-6.52, 3.21, 45.59], [-0.28, 1.52, 45.29], [-6.58, 1.52, 44.3], [-8.62, 0.78, 44.0], [-8.75, 4.68, 44.0], [-7.91, 4.27, 42.65], [-9.45, 1.2, 42.65], [-10.79, 0.3, 42.66], [-7.33, 2.74, 42.65], [-10.04, 2.73, 42.65], [-8.75, 4.68, 41.31], [-8.62, 0.78, 41.3], [-6.58, 1.52, 41.01], [-0.28, 1.52, 40.01], [-6.52, 3.21, 39.72], [-10.85, 2.25, 39.72], [-10.01, 1.84, 38.37], [-7.35, 3.62, 38.37], [-8.68, 2.73, 38.37], [-9.43, 0.31, 38.37], [-7.94, 5.15, 38.37], [-10.85, 2.24, 37.02], [-6.53, 3.24, 37.01], [-0.28, 1.51, 36.74], [-10.79, 3.94, 35.76], [-8.6, 0.76, 35.5], [-8.74, 4.68, 35.4], [-7.99, 4.27, 34.01], [-9.45, 1.09, 34.16], [-6.61, 5.15, 33.85], [-7.36, 2.74, 34.06], [-10.19, 2.53, 34.19], [-8.93, 4.53, 32.72], [-8.61, 0.74, 32.78], [-10.85, 3.55, 32.46], [-10.79, 3.95, 52.59], [-0.13, 3.48, 52.71], [-0.42, 6.84, 52.71], [-12.13, 6.73, 51.35], [-1.04, 3.59, 51.35], [-2.38, 2.73, 51.61], [-11.48, 5.24, 51.08], [-1.68, 5.08, 51.08], [-0.33, 7.2, 50.0], [-0.22, 3.11, 49.99], [-10.79, 3.95, 49.52], [-4.48, 3.95, 48.61], [-10.7, 5.63, 48.27], [-2.46, 4.69, 48.27], [-1.61, 4.27, 46.94], [-11.56, 6.05, 46.94], [-0.28, 5.16, 46.94], [-1.03, 2.74, 46.94], [-12.14, 0.3, 46.94], [-2.44, 4.68, 45.59], [-10.72, 5.64, 45.59], [-4.48, 3.94, 45.29], [-10.78, 3.95, 44.3], [-0.21, 3.21, 44.0], [-0.34, 7.11, 44.0], [-12.12, 6.69, 42.65], [-1.05, 3.62, 42.65], [-2.38, 2.73, 42.66], [-11.54, 5.16, 42.65], [-1.63, 5.15, 42.65], [-0.34, 7.11, 41.31], [-0.21, 3.21, 41.3], [-10.78, 3.94, 41.01], [-4.48, 3.95, 40.01], [-10.72, 5.64, 39.72], [-2.44, 4.68, 39.72], [-1.61, 4.27, 38.37], [-11.56, 6.05, 38.37], [-0.28, 5.16, 38.37], [-1.03, 2.74, 38.37], [-12.14, 0.3, 38.37], [-2.45, 4.7, 37.01], [-10.72, 5.64, 37.01], [-4.47, 3.97, 36.75], [-2.4, 6.4, 35.73], [-0.26, 3.24, 35.49], [-0.31, 7.12, 35.39], [-12.14, 6.57, 34.06], [-1.03, 3.73, 34.14], [-10.65, 0.01, 34.04], [-11.61, 5.01, 34.07], [-1.65, 5.26, 34.04], [-0.18, 6.98, 32.64], [-0.33, 3.22, 32.74], [-2.28, 6.73, 32.43], [-2.38, 6.37, 52.59], [-4.34, 5.9, 52.71], [-4.63, 1.99, 52.71], [-3.72, 1.87, 51.35], [-5.24, 6.02, 51.35], [-6.58, 5.16, 51.61], [-3.08, 0.39, 51.08], [-5.89, 0.22, 51.08], [-4.54, 2.35, 50.0], [-4.43, 5.54, 49.99], [-2.38, 6.37, 49.52], [-8.68, 6.37, 48.61], [-2.3, 0.78, 48.27], [-6.67, 7.11, 48.27], [-5.81, 6.69, 46.94], [-3.15, 1.2, 46.94], [-4.48, 0.3, 46.94], [-5.23, 5.16, 46.94], [-3.73, 2.73, 46.94], [-6.65, 7.11, 45.59], [-2.31, 0.78, 45.59], [-8.68, 6.37, 45.29], [-2.38, 6.37, 44.3], [-4.41, 5.64, 44.0], [-4.55, 2.25, 44.0], [-3.71, 1.84, 42.65], [-5.25, 6.05, 42.65], [-6.58, 5.16, 42.66], [-3.13, 0.31, 42.65], [-5.83, 0.3, 42.65], [-4.55, 2.26, 41.31], [-4.42, 5.64, 41.3], [-2.38, 6.37, 41.01], [-8.68, 6.37, 40.01], [-2.31, 0.78, 39.72], [-6.65, 7.11, 39.72], [-5.81, 6.69, 38.37], [-3.15, 1.2, 38.37], [-4.48, 0.3, 38.37], [-5.23, 5.16, 38.37], [-3.73, 2.73, 38.37], [-6.64, 7.09, 37.01], [-2.32, 0.79, 37.01], [-8.68, 6.34, 36.76], [-6.59, 1.54, 35.78], [-4.44, 5.61, 35.36], [-4.59, 2.29, 35.45], [-3.75, 1.96, 34.09], [-5.26, 6.06, 34.03], [-2.45, 2.92, 34.08], [-3.08, 0.45, 34.11], [-5.89, 0.28, 34.13], [-4.58, 2.3, 32.73], [-4.4, 5.84, 32.64], [-6.58, 1.43, 32.51]], "relaxed_positions_A": [[-6.3, 6.24, 7.77], [-8.41, 5.03, 9.08], [-6.31, 1.09, 9.29], [-8.41, 0.05, 10.92], [-6.3, 3.64, 10.93], [-6.31, 5.99, 12.69], [-8.41, 2.51, 12.59], [-6.3, 1.21, 14.37], [-8.41, 4.85, 14.37], [-8.41, 0.0, 16.09], [-6.3, 3.64, 16.09], [-8.41, 2.43, 17.81], [-6.3, 6.07, 17.81], [-6.3, 1.21, 19.52], [-8.41, 4.85, 19.52], [-6.3, 3.64, 21.24], [-8.41, 0.0, 21.24], [-8.41, 2.43, 22.95], [-6.3, 6.07, 22.95], [-8.41, 4.85, 24.67], [-6.3, 1.21, 24.67], [-6.3, 3.67, 26.48], [-8.51, 7.24, 26.34], [-6.29, 6.23, 28.02], [-8.44, 2.65, 28.58], [-8.2, 5.15, 29.69], [-6.41, 1.36, 30.08], [-5.84, 4.32, 31.32], [-2.1, 6.24, 7.77], [-4.2, 5.03, 9.08], [-2.11, 1.09, 9.29], [-4.21, 0.05, 10.92], [-2.1, 3.64, 10.93], [-2.1, 5.99, 12.69], [-4.2, 2.51, 12.59], [-2.1, 1.21, 14.37], [-4.2, 4.85, 14.37], [-4.2, 0.0, 16.09], [-2.1, 3.64, 16.09], [-4.2, 2.43, 17.81], [-2.1, 6.07, 17.81], [-2.1, 1.21, 19.52], [-4.2, 4.85, 19.52], [-2.1, 3.64, 21.24], [-4.2, 0.0, 21.24], [-4.2, 2.43, 22.95], [-2.1, 6.07, 22.95], [-4.2, 4.85, 24.67], [-2.1, 1.21, 24.67], [-2.1, 3.61, 26.47], [-4.15, 0.02, 26.21], [-1.96, 6.09, 28.11], [-4.25, 2.44, 28.0], [-4.14, 4.87, 29.41], [-2.34, 0.8, 30.28], [-2.2, 3.3, 31.27], [-10.5, 6.24, 7.77], [-12.61, 5.03, 9.08], [-10.51, 1.09, 9.29], [-0.0, 0.05, 10.92], [-10.5, 3.64, 10.93], [-10.51, 5.99, 12.69], [-12.61, 2.51, 12.59], [-10.51, 1.21, 14.37], [-12.61, 4.85, 14.37], [0.0, 0.0, 16.09], [-10.51, 3.64, 16.09], [0.0, 2.43, 17.81], [-10.51, 6.07, 17.81], [-10.51, 1.21, 19.52], [-12.61, 4.85, 19.52], [-10.51, 3.64, 21.24], [0.0, 0.0, 21.24], [0.0, 2.43, 22.95], [-10.51, 6.07, 22.95], [0.0, 4.85, 24.67], [-10.51, 1.21, 24.67], [-10.59, 3.74, 26.59], [-12.53, 7.25, 26.29], [-10.5, 6.09, 27.95], [-12.5, 2.51, 28.35], [-0.16, 4.74, 29.86], [-10.53, 2.01, 30.45], [-10.02, 6.66, 31.5], [-6.61, 1.49, 52.58], [-8.57, 1.02, 52.7], [-8.86, 4.39, 52.7], [-7.95, 4.27, 51.34], [-9.48, 1.13, 51.34], [-10.82, 0.28, 51.6], [-7.31, 2.79, 51.07], [-10.12, 2.62, 51.07], [-8.77, 4.75, 49.99], [-8.66, 0.66, 49.99], [-6.61, 1.49, 49.51], [-0.31, 1.49, 48.6], [-6.53, 3.17, 48.26], [-10.9, 2.23, 48.26], [-10.05, 1.81, 46.93], [-7.38, 3.6, 46.93], [-8.72, 2.7, 46.93], [-9.47, 0.28, 46.93], [-7.97, 5.12, 46.93], [-10.88, 2.23, 45.58], [-6.55, 3.18, 45.58], [-0.31, 1.49, 45.28], [-6.61, 1.49, 44.29], [-8.65, 0.76, 43.99], [-8.78, 4.65, 43.99], [-7.94, 4.24, 42.64], [-9.49, 1.17, 42.64], [-10.82, 0.28, 42.65], [-7.36, 2.71, 42.64], [-10.07, 2.7, 42.64], [-8.78, 4.65, 41.3], [-8.65, 0.76, 41.29], [-6.61, 1.49, 41.0], [-0.31, 1.49, 40.01], [-6.55, 3.18, 39.71], [-10.88, 2.22, 39.71], [-10.05, 1.81, 38.36], [-7.38, 3.6, 38.36], [-8.72, 2.7, 38.36], [-9.47, 0.28, 38.36], [-7.97, 5.12, 38.36], [-10.89, 2.22, 37.02], [-6.56, 3.21, 37.01], [-0.31, 1.48, 36.71], [-10.82, 3.91, 35.72], [-8.65, 0.75, 35.5], [-8.77, 4.64, 35.39], [-8.02, 4.23, 33.99], [-9.49, 1.05, 34.14], [-6.65, 5.13, 33.84], [-7.39, 2.71, 34.05], [-10.23, 2.49, 34.16], [-8.99, 4.49, 32.72], [-8.62, 0.69, 32.79], [-10.92, 3.5, 32.42], [-10.82, 3.92, 52.58], [-0.16, 3.45, 52.7], [-0.45, 6.81, 52.7], [-12.16, 6.7, 51.34], [-1.07, 3.56, 51.34], [-2.41, 2.7, 51.6], [-11.52, 5.21, 51.07], [-1.71, 5.05, 51.07], [-0.36, 7.17, 49.99], [-0.26, 3.09, 49.99], [-10.82, 3.92, 49.51], [-4.51, 3.92, 48.6], [-10.74, 5.6, 48.26], [-2.49, 4.66, 48.26], [-1.64, 4.24, 46.93], [-11.59, 6.02, 46.93], [-0.31, 5.13, 46.93], [-1.06, 2.71, 46.93], [-12.17, 0.27, 46.93], [-2.48, 4.65, 45.58], [-10.75, 5.61, 45.58], [-4.51, 3.92, 45.28], [-10.82, 3.92, 44.29], [-0.24, 3.18, 43.99], [-0.37, 7.08, 43.99], [-12.15, 6.66, 42.64], [-1.08, 3.6, 42.64], [-2.41, 2.7, 42.65], [-11.57, 5.14, 42.64], [-1.66, 5.12, 42.64], [-0.37, 7.08, 41.3], [-0.24, 3.18, 41.29], [-10.82, 3.92, 41.0], [-4.51, 3.92, 40.01], [-10.75, 5.61, 39.71], [-2.48, 4.65, 39.71], [-1.64, 4.24, 38.36], [-11.59, 6.02, 38.36], [-0.31, 5.13, 38.36], [-1.06, 2.71, 38.36], [-12.17, 0.27, 38.36], [-2.49, 4.68, 37.02], [-10.74, 5.6, 37.02], [-4.51, 3.93, 36.72], [-2.43, 6.37, 35.7], [-0.29, 3.23, 35.51], [-0.33, 7.07, 35.41], [-12.17, 6.55, 34.05], [-1.08, 3.7, 34.15], [-10.68, -0.04, 34.05], [-11.65, 4.97, 34.05], [-1.68, 5.23, 34.04], [-0.25, 6.98, 32.66], [-0.38, 3.15, 32.78], [-2.33, 6.72, 32.4], [-2.41, 6.34, 52.58], [-4.37, 5.87, 52.7], [-4.66, 1.96, 52.7], [-3.75, 1.85, 51.34], [-5.27, 5.99, 51.34], [-6.61, 5.13, 51.6], [-3.11, 0.36, 51.07], [-5.92, 0.19, 51.07], [-4.57, 2.32, 49.99], [-4.46, 5.51, 49.99], [-2.41, 6.34, 49.51], [-8.72, 6.34, 48.6], [-2.33, 0.75, 48.26], [-6.7, 7.09, 48.26], [-5.84, 6.66, 46.93], [-3.18, 1.17, 46.93], [-4.51, 0.28, 46.93], [-5.26, 5.14, 46.93], [-3.76, 2.7, 46.93], [-6.68, 7.08, 45.58], [-2.35, 0.76, 45.58], [-8.71, 6.34, 45.28], [-2.41, 6.34, 44.29], [-4.45, 5.61, 43.99], [-4.58, 2.22, 43.99], [-3.74, 1.81, 42.64], [-5.28, 6.02, 42.64], [-6.61, 5.13, 42.65], [-3.16, 0.28, 42.64], [-5.87, 0.27, 42.64], [-4.58, 2.23, 41.3], [-4.45, 5.61, 41.29], [-2.41, 6.34, 41.0], [-8.72, 6.34, 40.01], [-2.34, 0.76, 39.71], [-6.68, 7.08, 39.71], [-5.84, 6.66, 38.36], [-3.18, 1.17, 38.36], [-4.51, 0.28, 38.36], [-5.26, 5.14, 38.36], [-3.76, 2.7, 38.36], [-6.68, 7.07, 37.01], [-2.34, 0.75, 37.01], [-8.71, 6.31, 36.73], [-6.64, 1.51, 35.76], [-4.48, 5.58, 35.36], [-4.62, 2.22, 35.48], [-3.77, 1.92, 34.11], [-5.3, 6.03, 34.02], [-2.5, 2.9, 34.19], [-3.1, 0.43, 34.12], [-5.93, 0.25, 34.14], [-4.61, 2.27, 32.76], [-4.43, 5.83, 32.64], [-6.59, 1.39, 32.49]], "largest_force_eV_per_A": 0.048}, "notes_on_the_results": {"warnings": ["PbS's bare levels, and so the dipole, are those of its partly filled plane, and may be far from a real surface's. So may the line-up, where the crystals hardly bond.", "Spin–orbit coupling may close or invert PbS's gap, so its edges may be out by a few tenths of an eV.", "The joined cell has rearranged, moving an atom of Pb in PbS by 3.1 Å, and another search could end elsewhere.", "The comparison with measurements had no search of the whole zone, and took every spin–orbit shift from r²SCAN, so it doesn't test how the edges of PbS and In₂Si₂O₇ are found here."]}, "run_times": ["structure search with the learned potential PET-MAD and D3 (249 atoms): 974 s on 16 vCPUs (AMD EPYC).", "r²SCAN+rVV10 potentials and edges of a bulk crystal in our DFT code, 2 runs (2 to 11 atoms): 5 to 7 s each on 16 vCPUs (AMD EPYC).", "HSE06 band edges of a bulk crystal in our DFT code, 2 runs (2 to 11 atoms): 8 s each on 16 vCPUs (AMD EPYC).", "r²SCAN+rVV10 relaxation of a slab in our DFT code, 3 runs (84 to 249 atoms): 56 to 1,731 s each on 16 vCPUs (AMD EPYC, Intel Xeon).", "r²SCAN+rVV10 single point of a slab in our DFT code (249 atoms): 298 s on 60 vCPUs (Intel Xeon).", "r²SCAN+rVV10 single point of a slab in our DFT code, 2 runs (84 to 165 atoms): 51 to 170 s each on 16 vCPUs (AMD EPYC, Intel Xeon).", "HSE06 band edges of PbS, at listed points and over the zone, in our DFT code (2 atoms): 9 s on 16 vCPUs (AMD EPYC).", "HSE06 band edges of PbS over the zone, without and with spin–orbit coupling, each started from r²SCAN, in our DFT code (2 atoms): 54 s on 16 vCPUs (Intel Xeon).", "HSE06 band edges of In₂Si₂O₇, at listed points and over the zone, in our DFT code (11 atoms): 9 s on 16 vCPUs (AMD EPYC)."]}